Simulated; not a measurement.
{"material": "amorphous Ge₃₄Sb₁₉As₇Se₄₀", "family": "chalcogenide glasses", "design": {"Ge": 34, "As": 7, "Sb": 19, "Si": 0, "Ga": 0, "chalcogens": {"Se": 100}}, "nominal_atomic_percent": {"Ge": 34, "Sb": 19, "As": 7, "Se": 40.0}, "method": "One small cell of this glass, which a learned potential quenched from the melt. r²SCAN-D3 in the DFT code relaxed the atoms without spin, in a cell whose volume the potential had set, and HSE06 was run on the result. A gap lies between a cell's highest filled and lowest empty levels at Γ. The gap without tail states leaves about four orbitals per hundred atoms out of each band. The formation energy is from the elements' crystals, with no correction. The quench is many orders of magnitude faster than any real melt's, and the glass has no hydrogen or pores, so a deposited film may be denser or lighter. This composition may crystallise or unmix when it is really melted. In tests r²SCAN-D3 lowered the potential's resting cells by 20 to 75 meV/atom, so the potential's structures are approximate.", "check_against_measurements": "None of these values has been checked against measurements.", "atoms_in_the_cell": {"As": 5, "Ge": 27, "Sb": 15, "Se": 32}, "shows_crystalline_order": false, "formation_energy_ev_per_atom": -0.059, "r2scan_gap_ev": 0.554, "r2scan_gap_without_tail_states_ev": 1.213, "hse06_gap_ev": 0.825, "hse06_gap_without_tail_states_ev": 1.52, "relaxation": {"converged": true, "steps": 26, "energy_change_ev": -3.167, "largest_force_left_ev_per_angstrom": 0.03}, "structure_from_the_learned_potential": {"cubic_cell_side_angstrom": 13.079, "positions_angstrom": {"As": [[11.378, 8.937, 3.994], [2.947, 4.388, 11.696], [10.296, 8.256, 10.793], [1.443, 0.143, 1.142], [9.943, 6.714, 0.862]], "Ge": [[12.059, 3.581, 9.266], [9.795, 7.203, 3.232], [1.782, 0.473, 5.64], [1.793, 2.113, 11.228], [10.366, 12.992, 2.34], [3.738, 0.795, 4.079], [8.902, 2.481, 7.511], [3.233, 1.73, 1.849], [9.517, 11.251, 8.083], [10.348, 5.974, 6.757], [12.831, 12.959, 2.929], [3.318, 2.314, 7.374], [7.108, 0.706, 7.085], [11.191, 10.101, 9.47], [1.331, 5.992, 10.632], [7.004, 5.712, 9.791], [4.775, 4.37, 9.901], [1.916, 6.668, 8.206], [0.076, 5.135, 4.017], [3.051, 10.241, 3.769], [10.888, 2.041, 5.821], [11.845, 12.322, 12.197], [10.806, 8.382, 6.333], [3.914, 0.777, 11.169], [6.962, 5.204, 4.359], [4.373, 4.818, 4.746], [8.536, 12.616, 5.179]], "Sb": [[0.734, 11.211, 4.732], [6.32, 11.125, 1.723], [9.655, 9.572, 0.022], [3.818, 5.851, 0.807], [9.197, 1.196, 0.258], [5.089, 2.268, 13.07], [7.763, 8.386, 9.918], [2.678, 10.404, 9.522], [5.079, 9.455, 6.875], [7.298, 6.204, 0.605], [7.892, 4.941, 7.277], [12.838, 1.671, 12.938], [10.422, 4.174, 1.648], [1.481, 7.599, 1.212], [8.922, 10.826, 3.024]], "Se": [[3.001, 4.116, 2.633], [0.158, 1.883, 4.307], [10.745, 12.511, 6.355], [9.309, 1.565, 3.918], [7.551, 12.255, 8.923], [10.456, 5.086, 4.334], [3.644, 11.573, 7.396], [7.322, 4.014, 2.224], [8.001, 4.665, 11.663], [12.824, 11.701, 10.148], [6.794, 0.591, 1.251], [12.565, 9.113, 7.757], [12.945, 4.864, 1.534], [5.072, 1.919, 9.231], [6.879, 8.823, 12.312], [1.261, 8.102, 11.712], [9.442, 12.195, 11.744], [0.355, 7.66, 4.25], [10.069, 2.301, 9.59], [3.658, 8.299, 5.046], [12.405, 4.847, 7.274], [5.129, 2.416, 5.265], [12.109, 10.525, 0.678], [3.629, 4.84, 7.767], [7.489, 7.53, 3.789], [4.028, 8.131, 8.952], [12.238, 5.026, 11.124], [5.055, 11.773, 4.055], [4.285, 11.518, 11.281], [8.685, 9.411, 6.789], [0.876, 2.103, 9.032], [3.045, 9.731, 1.46]]}}, "structure_relaxed_by_dft": {"cubic_cell_side_angstrom": 13.079, "positions_angstrom": {"As": [[11.276, 8.734, 4.07], [2.949, 4.644, 11.76], [10.309, 8.131, 11.058], [1.607, 12.963, 1.16], [9.505, 6.69, 0.842]], "Ge": [[12.093, 3.389, 9.122], [9.797, 6.952, 3.211], [1.354, 0.786, 5.771], [1.931, 2.407, 11.258], [10.463, 13.015, 2.405], [3.404, 0.983, 4.269], [8.999, 2.112, 7.372], [2.779, 1.92, 2.061], [9.309, 10.683, 8.043], [10.456, 5.424, 6.287], [12.982, 12.878, 2.938], [3.752, 2.39, 7.608], [6.926, 0.584, 7.133], [11.136, 9.843, 9.458], [1.583, 6.044, 10.223], [7.372, 5.562, 10.202], [4.949, 4.624, 10.241], [2.342, 6.746, 7.867], [0.275, 5.013, 3.571], [3.012, 10.483, 3.862], [11.132, 1.353, 6.206], [12.143, 12.184, 12.026], [10.776, 7.898, 6.361], [4.061, 1.159, 11.503], [6.772, 5.119, 4.628], [4.189, 5.282, 4.88], [8.292, 12.648, 5.118]], "Sb": [[0.67, 11.299, 4.94], [6.356, 11.509, 1.286], [9.915, 9.601, 0.174], [3.157, 7.373, 0.985], [9.763, 1.415, 0.235], [4.98, 2.326, 0.653], [7.64, 8.375, 10.57], [2.628, 10.535, 9.751], [5.006, 9.978, 6.843], [6.951, 5.935, 1.135], [8.031, 4.632, 7.042], [0.004, 1.551, 12.967], [10.327, 4.343, 13.022], [0.307, 7.489, 0.881], [8.695, 11.014, 2.963]], "Se": [[3.34, 5.205, 2.524], [0.131, 2.018, 3.915], [10.348, 11.724, 6.165], [9.587, 1.471, 4.136], [7.379, 11.813, 8.734], [10.656, 4.829, 3.943], [3.326, 11.843, 7.585], [7.339, 3.858, 2.654], [7.631, 4.206, 12.268], [12.676, 11.701, 9.734], [7.138, 0.677, 0.177], [12.487, 8.688, 7.824], [13.037, 4.858, 1.024], [5.456, 2.241, 9.737], [6.906, 9.199, 13.048], [1.077, 8.043, 11.408], [9.736, 12.007, 11.92], [0.314, 7.588, 4.053], [9.985, 2.381, 9.612], [3.742, 8.534, 5.072], [12.366, 4.095, 6.854], [4.857, 2.683, 5.235], [12.575, 10.391, 0.508], [4.154, 4.969, 7.932], [7.521, 7.359, 3.916], [4.173, 8.36, 8.883], [12.393, 5.227, 10.532], [4.861, 12.054, 4.275], [4.237, 11.852, 11.398], [8.622, 8.508, 7.249], [1.037, 2.04, 9.055], [3.152, 9.998, 1.54]]}}, "run_times": ["a learned potential's quench at 0.5 K/ps in LAMMPS, 4 melts to a run, 4 runs (400 atoms): 6,627 to 6,942 s each on 4 vCPUs (AMD EPYC).", "a learned potential's quench of 6 small cells in LAMMPS (79 atoms): 236 s on 4 vCPUs (AMD EPYC).", "r²SCAN-D3 relaxation, 6 runs (78 to 83 atoms): 120 to 433 s each on 16 vCPUs (AMD EPYC, Intel Xeon).", "r²SCAN-D3 single point, 6 runs (78 to 83 atoms): 8 to 27 s each on 16 vCPUs (AMD EPYC, Intel Xeon).", "HSE06 single point, 6 runs (78 to 83 atoms): 23 to 103 s each on 16 vCPUs (AMD EPYC, Intel Xeon)."]}